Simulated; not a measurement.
{"series": "Adsorption of NH3 on bare HfO₂, beyond DFT", "what_changes": "its form and face", "about": "These values are gathered from the members' own records, and the series may have further members that aren't given here. A pair of members is compared in the methods that have both. The methods disagree on it if two put it in opposite orders, each by more than any stated margin, and it's otherwise too close to tell if one is within that margin. Signs are counted likewise. A percentage is null where the mean size is within the margin. Agreement between methods doesn't show that they're right.", "quantities": [{"quantity": "adsorption energy, in eV", "methods_and_checks": ["Plane-wave PAW DFT, with one adsorbate in a periodic slab's cell. A learned potential proposed the poses, r²SCAN+rVV10 relaxed the best, and the other functionals took its lowest structure, which they relaxed again on metals and left as it was elsewhere, so another form may be lower in them. Each value is for the lowest structure found in which the adsorbate stays whole, counted from the clean slab and the free adsorbate, and is negative for binding. A member that reacted in every start, or in effect in its lowest structure, is missing. Reactions weren't searched for and no barrier was calculated, so a member with no remark on a lower product may be only metastable too. Members can also differ in their cell, as each one's coverage shows, and unlike surfaces in their slab's thickness and in how fully they're ended. The methods beyond DFT are single points on r²SCAN+rVV10's structures. The RPA takes the whole slab and PBEsol's orbitals, and rSE adds renormalised single excitations. A CCSD(T)-corrected value is RPA+rSE's on the slab, or failing that r²SCAN+rVV10's, plus CCSD(T)'s difference from it on a capped cluster."], "members": [{"member": "bare monoclinic HfO₂(-111)", "note": "0.8 per nm²; N bonded to the surface's Hf at 2.35 Å, hydrogen-bonded; in RPA+rSE its class is unchecked against measurements", "RPA+rSE": -1.43, "RPA": -1.33, "r²SCAN+rVV10": -1.43, "rev-vdW-DF2": -1.29, "RPBE-D3": -1.21, "HSE06-D3": -1.39, "ωB97M-V": -1.44}, {"member": "bare monoclinic HfO₂(001)", "note": "0.9 per nm²; N bonded to the surface's Hf at 2.35 Å, hydrogen-bonded; counted from a metastable form of the clean slab; in RPA+rSE its class is unchecked against measurements", "RPA+rSE": -1.64, "RPA": -1.52, "r²SCAN+rVV10": -1.64, "rev-vdW-DF2": -1.45, "RPBE-D3": -1.32, "HSE06-D3": -1.58, "ωB97M-V": -1.63}], "agreement": {"margin": 0.05, "all methods": {"on_each_member's_sign": {"agree": 2, "disagree": 0}, "on_each_pair's_order": {"agree": 1, "disagree": 0}}, "RPA against RPA+rSE": {"on_each_member's_sign": {"agree": 2, "disagree": 0}, "on_each_pair's_order": {"agree": 1, "disagree": 0}, "mean_difference": 0.11, "mean_absolute_difference_as_percent_of_the_mean_size": 7.2, "mean_absolute_difference_in_changes_between_members_as_percent_of_their_mean_size": 9.5}, "r²SCAN+rVV10 against RPA+rSE": {"on_each_member's_sign": {"agree": 2, "disagree": 0}, "on_each_pair's_order": {"agree": 1, "disagree": 0}, "mean_difference": 0.0, "mean_absolute_difference_as_percent_of_the_mean_size": 0.0, "mean_absolute_difference_in_changes_between_members_as_percent_of_their_mean_size": 0.0}, "rev-vdW-DF2 against RPA+rSE": {"on_each_member's_sign": {"agree": 2, "disagree": 0}, "on_each_pair's_order": {"agree": 1, "disagree": 0}, "mean_difference": 0.165, "mean_absolute_difference_as_percent_of_the_mean_size": 10.7, "mean_absolute_difference_in_changes_between_members_as_percent_of_their_mean_size": 23.8}, "RPBE-D3 against RPA+rSE": {"on_each_member's_sign": {"agree": 2, "disagree": 0}, "on_each_pair's_order": {"agree": 1, "disagree": 0}, "mean_difference": 0.27, "mean_absolute_difference_as_percent_of_the_mean_size": 17.6, "mean_absolute_difference_in_changes_between_members_as_percent_of_their_mean_size": 47.6}, "HSE06-D3 against RPA+rSE": {"on_each_member's_sign": {"agree": 2, "disagree": 0}, "on_each_pair's_order": {"agree": 1, "disagree": 0}, "mean_difference": 0.05, "mean_absolute_difference_as_percent_of_the_mean_size": 3.3, "mean_absolute_difference_in_changes_between_members_as_percent_of_their_mean_size": 9.5}, "ωB97M-V against RPA+rSE": {"on_each_member's_sign": {"agree": 2, "disagree": 0}, "on_each_pair's_order": {"agree": 1, "disagree": 0}, "mean_difference": 0.0, "mean_absolute_difference_as_percent_of_the_mean_size": 0.7, "mean_absolute_difference_in_changes_between_members_as_percent_of_their_mean_size": 9.5}}}]}